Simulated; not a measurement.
{"property": "nucleation of a metal on a surface: a small cluster, flat against heaped", "metal": "In", "atoms": 2, "substrate": "bare wurtzite ZnO(10-10)", "series": ["In clusters on bare wurtzite ZnO(10-10), by the number of atoms", "Clusters of 2 atoms on bare wurtzite ZnO(10-10), by the metal", "Clusters of 2 In atoms, by the substrate"], "slab": "The slab was cut from the bulk crystal, with 4 bilayers, of which the lowest 2 are held. Its back is bare and relaxed. Its cell has 128 atoms.", "method": "Plane-wave PAW DFT, with a dipole correction, a 2×2 k-mesh shifted off Γ and 0.03 eV of Gaussian smearing, from which the energies are extrapolated to none. r²SCAN+rVV10 (cutoff 570 eV) chose the structures. PBEsol (510 eV) and rev-vdW-DF2 (510 eV) relaxed those again wherever they give a value, with no wider search. All are on r²SCAN+rVV10's lattice. HSE06+D3(BJ) (510 eV) gives single points on r²SCAN+rVV10's structures. In the DFT code each final energy had a search for lower electronic states with collinear spins, which doesn't try every magnetic order. There is no spin–orbit, zero-point or thermal term, and no vibrations were calculated. The free atom is in each method's lowest state, which needn't be the real atom's.", "search": "The learned potentials PET-MAD-S v1.6.0 and PET-OMat-S v1.0.0 (with D3) and a third one relaxed 350 random, grown and altered starts, and any that split or came within 4.3 Å of its periodic image was dropped. r²SCAN+rVV10 at 450 eV on a 1×1 k-mesh shifted off Γ began to relax 16 of their low structures, and went on with 6, of which 2 had the full settings. A potential also chose some of the relaxations' steps, but every structure here ends on DFT's own forces (at most 0.06 eV/Å, or 0.08 in the other relaxed methods).", "definitions": "A cluster is heaped if an atom sits on top of others, or stands over 1.2 Å above one and clearly further from the slab, so an upright one counts. Any other is called flat, and can be tilted, puckered or even three-dimensional. Either may be a saddle. One under which a bond of the slab has parted counts apart, as reacted. Reactions, alloying and defects weren't searched for. But for their difference, the energies are of the lower of flat and heaped, and a positive binding is a gain.", "known_errors": "This method missed our own marks against measurements. In r²SCAN+rVV10, dimers' binding on metals had a median error of 47% (0.09 eV; always guessing the measured median gives 34%), too strong in 6 of 14, with the right sign in 10 of 11 changes over 0.1 eV. Lone atoms' binding, nearly all on metals, had a median error of 26% (0.53 eV; always guessing the measured median gives 15%), too strong in 21 of 26, with the right sign in 48 of 62 changes over 0.1 eV. Whether the flat cluster of six is the lower gave the observed wetting in 50 of 59 pairs, and wrongly said 'wets' in 9 and 'does not wet' in 0, while guessing that metals alone are wetted gets 50. No nitride, silica or passivated face was among these. A search of twice the effort from another seed, on 25 random pairs of this sort, ended over 0.1 eV lower for 8 of 129 structures and as much higher for 1 (by at most 1.2 eV, or 11% of that one's binding against free atoms). It found 6 forms that the first hadn't, and missed 3. With a denser mesh (and a metal one layer thicker) or a wider sheet, the binding per atom of 12 clusters of four against free atoms moved by at most 0.09 eV (2%). Heaped less flat moved by at most 0.11 eV (10% of its mean size), but for one case whose new search missed the lowest heap, by 2.0 eV.", "doubts": ["Some of these results are doubtful; see the notes after them."], "energies_eV": {"heaped less flat, for the whole cluster (positive if flat is lower)": {"r²SCAN+rVV10": 1.28, "PBEsol": 1.07, "rev-vdW-DF2": 1.06, "HSE06+D3(BJ)": 1.36}, "binding per atom, against lone adatoms": {"r²SCAN+rVV10": -0.1, "PBEsol": -0.25, "rev-vdW-DF2": -0.29, "HSE06+D3(BJ)": 0.1}, "binding of the last atom, against a lone adatom": {"r²SCAN+rVV10": -0.19, "PBEsol": -0.51, "rev-vdW-DF2": -0.59, "HSE06+D3(BJ)": 0.19}, "binding per atom, against free atoms": {"r²SCAN+rVV10": 2.25, "PBEsol": 2.2, "rev-vdW-DF2": 2.12, "HSE06+D3(BJ)": 2.13}}, "agreement_on_the_sign": {"heaped less flat, for the whole cluster (positive if flat is lower)": "all 4 methods agree", "binding per atom, against lone adatoms": "the methods disagree"}, "changes_of_form": ["Of the heaped structures that r²SCAN+rVV10 followed, 4 became flat and 3 fell apart. So the one that is given may be barely stable, or a saddle."], "structures_in_r²SCAN+rVV10": {"surface_cell_ang": [[12.9, 0.0], [0.0, 10.39]], "flat": {"shape": "a line", "raised_atoms": 0, "distances_between_neighbours_ang": [2.92], "each_atom's_nearest_in_the_slab_ang": ["O 2.28", "O 2.29, Zn 2.61"], "heights_over_the_clean_slab's_highest_atom_but_H_ang": [1.82, 2.09], "largest_move_of_a_slab_atom_but_H_ang": 0.46, "bader_charge_e": 0.81, "atoms'_Hirshfeld_moments_muB": [0.0, 0.0], "moment_of_the_cell_muB": 0.0, "highest_filled_and_lowest_empty_level_on_the_mesh_from_the_vacuum_eV": [-4.33, -3.62], "binding_within_the_cluster_lifted_off_and_frozen_eV": 1.4, "binding_of_that_frozen_cluster_to_the_slab_eV": 3.09, "distance_to_its_periodic_image_ang": 8.5, "atoms_from_its_middle_ang": ["In -0.99 1.06 -0.14", "In 0.99 -1.06 0.14"], "nearest_slab_atoms_ang": ["O -1.42 -0.33 -1.88", "O 1.69 -0.35 -1.93", "Zn 1.77 -2.40 -1.97", "Zn -1.52 3.01 -1.84", "Zn 0.18 0.29 -2.95", "O 0.09 2.24 -2.89"]}, "heaped": {"shape": "a line", "raised_atoms": 1, "distances_between_neighbours_ang": [2.94], "each_atom's_nearest_in_the_slab_ang": ["O 4.82", "O 2.24, O 2.24"], "heights_over_the_clean_slab's_highest_atom_but_H_ang": [4.66, 1.72], "largest_move_of_a_slab_atom_but_H_ang": 0.33, "bader_charge_e": 0.74, "atoms'_Hirshfeld_moments_muB": [0.5, 0.3], "moment_of_the_cell_muB": 0.6, "work_function_eV": 3.48, "binding_within_the_cluster_lifted_off_and_frozen_eV": 1.41, "binding_of_that_frozen_cluster_to_the_slab_eV": 1.8, "distance_to_its_periodic_image_ang": 10.4, "atoms_from_its_middle_ang": ["In -0.03 -0.02 1.47", "In 0.03 0.02 -1.47"], "nearest_slab_atoms_ang": ["O 1.50 -0.35 -3.12", "O -1.44 -0.35 -3.12", "Zn 0.03 0.29 -4.32"]}}, "states_in_HSE06+D3(BJ)": {"flat": {"moment_of_the_cell_muB": 0.0, "highest_filled_and_lowest_empty_level_on_the_mesh_from_the_vacuum_eV": [-4.34, -3.25]}, "heaped": {"moment_of_the_cell_muB": 0.0, "highest_filled_and_lowest_empty_level_on_the_mesh_from_the_vacuum_eV": [-3.24, -3.1]}, "clean slab": {"band_edges_from_the_vacuum_on_a_2x2_mesh_through_Gamma_eV": [-6.7, -4.17]}, "D3's_part_of_heaped_less_flat_which_can_jump_with_coordination_eV": 0.17}, "lone_adatom": {"binding_against_the_free_atom_eV": {"r²SCAN+rVV10": 2.34, "PBEsol": 2.46, "rev-vdW-DF2": 2.42, "HSE06+D3(BJ)": 2.03}, "in_r²SCAN+rVV10": {"each_atom's_nearest_in_the_slab_ang": ["O 2.30, O 2.30"], "heights_over_the_clean_slab's_highest_atom_but_H_ang": [1.8], "largest_move_of_a_slab_atom_but_H_ang": 0.29, "bader_charge_e": 0.74, "atoms'_Hirshfeld_moments_muB": [0.0], "moment_of_the_cell_muB": 0.0, "work_function_eV": 3.77}}, "free_atom's_unpaired_electrons": {"r²SCAN+rVV10": 1.0, "PBEsol": 1.0, "rev-vdW-DF2": 1.0, "HSE06+D3(BJ)": 1.0}, "clean_slab_in_r²SCAN+rVV10": {"band_edges_from_the_vacuum_on_a_2x2_mesh_through_Gamma_eV": [-5.91, -4.65]}, "notes_on_the_results": {"doubts": ["The program questioned the state or energy of the lone adatom in HSE06+D3(BJ) (gap_may_close) and the heaped cluster in HSE06+D3(BJ) (gap_may_close)."]}, "run_times": ["relaxations with a learned potential, and not DFT, 5 runs (129 to 130 atoms): 1 to 12 s each on one shared H100.", "search for a cluster's structures on the learned potential PET-MAD-S v1.6.0, 2 runs (129 to 130 atoms): 284 to 594 s each on 8 vCPUs (AMD EPYC, Intel Xeon).", "search for a cluster's structures on the learned potential PET-OMat-S v1.0.0, 2 runs (129 to 130 atoms): 118 to 445 s each on 8 vCPUs (Intel Xeon).", "r²SCAN+rVV10 points of a first look at a cluster, in the DFT code, 9 runs (129 to 130 atoms): 140 to 464 s each on 8 vCPUs (AMD EPYC, AMD EPYC 9755, Intel Xeon).", "r²SCAN+rVV10 points of a first look at a cluster (first steps chosen on PET-MAD-S v1.6.0, corrected to them), in the DFT code, 5 runs (129 to 130 atoms): 159 to 414 s each on 8 vCPUs (AMD EPYC, AMD EPYC 9755, Intel Xeon).", "r²SCAN+rVV10 points of a first look at a cluster (first steps chosen on PET-OMat-S v1.0.0, corrected to them), in the DFT code, 10 runs (129 to 130 atoms): 177 to 724 s each on 8 vCPUs (AMD EPYC, AMD EPYC 9755, Intel Xeon).", "r²SCAN+rVV10 points that relax a cluster, in the DFT code, 2 runs (129 to 130 atoms): 34 to 1,948 s each on 8 vCPUs (AMD EPYC).", "r²SCAN+rVV10 points that relax a cluster (first steps chosen on PET-OMat-S v1.0.0, corrected to them), in the DFT code, 3 runs (130 atoms): 1,158 to 5,637 s each on 8 vCPUs (Intel Xeon).", "r²SCAN+rVV10 points that relax a cluster (first steps chosen on PET-MAD-S v1.6.0, corrected to them), in the DFT code, 2 runs (130 atoms): 182 to 2,127 s each on 8 vCPUs (Intel Xeon).", "r²SCAN+rVV10 points that relax a cluster, with the search for lower states, in the DFT code (130 atoms): 220 s on 16 vCPUs (AMD EPYC).", "r²SCAN+rVV10 points that relax a cluster, with the search for lower states (first steps chosen on PET-MAD-S v1.6.0, corrected to them), in the DFT code, 2 runs (129 to 130 atoms): 553 to 624 s each on 16 vCPUs (AMD EPYC, Intel Xeon).", "PBEsol points that relax a cluster, with the search for lower states, in the DFT code (130 atoms): 198 s on 16 vCPUs (AMD EPYC).", "rev-vdW-DF2 points that relax a cluster, with the search for lower states, in the DFT code (130 atoms): 263 s on 16 vCPUs (AMD EPYC).", "HSE06+D3(BJ) single point of a cluster on its slab, with the search for lower states, in the DFT code, 3 runs (129 to 130 atoms): 3,202 to 4,928 s each on 32 vCPUs (AMD EPYC 9755, Intel Xeon).", "r²SCAN+rVV10 single points of a cluster lifted off its slab, with the search for lower states, in the DFT code, 2 runs (2 atoms): 224 to 405 s each on 8 vCPUs (AMD EPYC 9755).", "PBEsol points that relax a cluster, with the search for lower states (first steps chosen on PET-MAD-S v1.6.0, corrected to them), in the DFT code (130 atoms): 299 s on 16 vCPUs (AMD EPYC).", "rev-vdW-DF2 points that relax a cluster, with the search for lower states (first steps chosen on PET-MAD-S v1.6.0, corrected to them), in the DFT code (130 atoms): 429 s on 16 vCPUs (AMD EPYC).", "r²SCAN+rVV10 relaxation of a clean slab (128 atoms): 218 s on 16 vCPUs (AMD EPYC).", "test of whether clusters break a slab's bonds, on the learned potential PET-MAD-S v1.6.0 (132 atoms): 173 s on 4 vCPUs (AMD EPYC).", "test of whether clusters break a slab's bonds, on the learned potential PET-OMat-S v1.0.0 (132 atoms): 180 s on 4 vCPUs (AMD EPYC).", "drawing of a cluster's random starts, 8 runs (129 to 132 atoms): 3 to 5 s each on 4 vCPUs (AMD EPYC).", "r²SCAN+rVV10 points that relax a cluster, with the search for lower states (first steps chosen on PET-OMat-S v1.0.0, corrected to them), in the DFT code (129 atoms): 490 s on 16 vCPUs (AMD EPYC).", "PBEsol relaxation of a clean slab, 2 runs (128 atoms): 20 to 244 s each on 16 vCPUs (AMD EPYC).", "PBEsol points that relax a cluster, with the search for lower states (first steps chosen on PET-OMat-S v1.0.0, corrected to them), in the DFT code (129 atoms): 162 s on 16 vCPUs (AMD EPYC).", "rev-vdW-DF2 relaxation of a clean slab, 2 runs (128 atoms): 34 to 273 s each on 16 vCPUs (AMD EPYC).", "rev-vdW-DF2 points that relax a cluster, with the search for lower states (first steps chosen on PET-OMat-S v1.0.0, corrected to them), in the DFT code (129 atoms): 621 s on 16 vCPUs (Intel Xeon).", "r²SCAN+rVV10 single point of a clean slab, with the search for lower states, in the DFT code (128 atoms): 152 s on 16 vCPUs (AMD EPYC).", "r²SCAN+rVV10 states of a free atom in the DFT code (1 atoms): 224 s on 8 vCPUs (AMD EPYC).", "r²SCAN+rVV10 single point of a clean slab, for its band edges, in the DFT code (128 atoms): 11 s on one H200.", "PBEsol single point of a clean slab, with the search for lower states, in the DFT code (128 atoms): 90 s on 16 vCPUs (AMD EPYC).", "PBEsol states of a free atom in the DFT code (1 atoms): 118 s on 8 vCPUs (AMD EPYC).", "rev-vdW-DF2 single point of a clean slab, with the search for lower states, in the DFT code (128 atoms): 140 s on 16 vCPUs (AMD EPYC).", "rev-vdW-DF2 states of a free atom in the DFT code (1 atoms): 142 s on 8 vCPUs (AMD EPYC).", "HSE06+D3(BJ) single point of a clean slab, with the search for lower states, in the DFT code (128 atoms): 55 s on one H200.", "HSE06+D3(BJ) states of a free atom in the DFT code (1 atoms): 234 s on 8 vCPUs (AMD EPYC).", "HSE06+D3(BJ) single point of a clean slab, for its band edges, in the DFT code (128 atoms): 12 s on one H200."]}